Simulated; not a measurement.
{"series": "Ordered monolayers: R = octyl; bare β-Ga₂O₃(010), rebuilt into ridges; 2.91 molecules per nm²", "what_changes": "the head", "about": "These values are gathered from the members' own records, and the series may have further members that aren't given here. A pair of members is compared in the methods that have both. The methods disagree on it if two put it in opposite orders, each by more than any stated margin, and it's otherwise too close to tell if one is within that margin. Signs are counted likewise. A percentage is null where the mean size is within the margin. Agreement between methods doesn't show that they're right.", "quantities": [{"quantity": "the energy of the equation, per molecule, in eV", "methods_and_checks": ["Plane-wave PAW DFT in VASP 6.6.1, at 0 K with no vibrations. rev-vdW-DF2 relaxed the structures, and r²SCAN+rVV10, optB88-vdW and BEEF-vdW are single points on those. These calculations missed our marks against measured monolayers, as their changes of work function are off by 69 to 87%, mostly too negative, and their energies are unchecked. A second, harder search of 55 random layers found a packing over 0.1 eV lower for 3 of them, by up to 0.3 eV (16%). It moved their changes of work function, which depend strongly on the packing, by about 0.14 eV (12%) on average, and by up to 1.6 eV."], "members": [{"member": "R–COOH → RCOO* + H*", "rev-vdW-DF2": -2.68, "r²SCAN+rVV10": -3.05, "optB88-vdW": -3.09, "BEEF-vdW": -2.25}, {"member": "R–NH₂ → RNH₂*", "rev-vdW-DF2": -2.0, "optB88-vdW": -2.33, "BEEF-vdW": -1.58}, {"member": "R–OH → RO* + H*", "note": "One of the face's O has moved by 2.7 Å under the layer, and the values include that change of the face.", "r²SCAN+rVV10": -2.4, "optB88-vdW": -2.46, "BEEF-vdW": -1.85}, {"member": "R–PO(OH)₂ → RPO₃H* + H*", "note": "Protons moved as it relaxed. In each cell the molecules have given 4 to the face, where by the equation they give 2. The values are of the relaxed structure.", "rev-vdW-DF2": -3.98, "r²SCAN+rVV10": -4.49, "optB88-vdW": -4.42, "BEEF-vdW": -3.4}, {"member": "R–SH → RS* + H*", "rev-vdW-DF2": -2.44, "r²SCAN+rVV10": -2.67, "optB88-vdW": -2.75}, {"member": "R–SO₃H → RSO₃* + H*", "rev-vdW-DF2": -3.32, "r²SCAN+rVV10": -3.79, "optB88-vdW": -3.76, "BEEF-vdW": -2.84}]}, {"quantity": "the change of work function, in eV", "methods_and_checks": ["Plane-wave PAW DFT in VASP 6.6.1, at 0 K with no vibrations. rev-vdW-DF2 relaxed the structures, and r²SCAN+rVV10, optB88-vdW and BEEF-vdW are single points on those. These calculations missed our marks against measured monolayers, as their changes of work function are off by 69 to 87%, mostly too negative, and their energies are unchecked. A second, harder search of 55 random layers found a packing over 0.1 eV lower for 3 of them, by up to 0.3 eV (16%). It moved their changes of work function, which depend strongly on the packing, by about 0.14 eV (12%) on average, and by up to 1.6 eV."], "members": [{"member": "R–COOH → RCOO* + H*"}, {"member": "R–NH₂ → RNH₂*", "rev-vdW-DF2": -2.18, "r²SCAN+rVV10": -2.22, "optB88-vdW": -2.19, "BEEF-vdW": -2.19}, {"member": "R–OH → RO* + H*", "note": "One of the face's O has moved by 2.7 Å under the layer, and the values include that change of the face."}, {"member": "R–PO(OH)₂ → RPO₃H* + H*", "note": "Protons moved as it relaxed. In each cell the molecules have given 4 to the face, where by the equation they give 2. The values are of the relaxed structure.", "rev-vdW-DF2": -1.75, "r²SCAN+rVV10": -1.76, "optB88-vdW": -1.75, "BEEF-vdW": -1.7}, {"member": "R–SH → RS* + H*"}, {"member": "R–SO₃H → RSO₃* + H*", "rev-vdW-DF2": -2.64, "r²SCAN+rVV10": -2.7, "optB88-vdW": -2.65, "BEEF-vdW": -2.61}]}]}